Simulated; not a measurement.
{"formula": "LiUO2(PO4)", "space_group": "P-1", "property": "Bader charges", "method": {"name": "r²SCAN, with Bader's analysis of the density", "program": "our DFT code", "known_error": "In our tests on over 100 crystals, our DFT code's and VASP's mean charges of an element differed by 0.01 e in the median, and by about 0.3 e at most, in perchlorates, where our DFT code's match a calculation with all the electrons."}, "notes": ["Sites are numbered by element in the order of the structure's list, and are given only where an element's atoms differ by 0.05 e or more.", "A Bader charge is not an oxidation state: in a salt it's usually smaller, and in an alloy it also counts how the atoms share the space.", "Our own script averages the atoms' charges, and gives any maximum of the density on a bond between two like atoms of a non-metal or metalloid to those atoms.", "The values leave out spin–orbit coupling.", "The remaining notes are on the crystal's structure and ground state.", "A crystal with this formula and space group has been made, but this one began from another, predicted structure, and needn't have the same arrangement of atoms.", "Where empty 5f levels set the gap, that in r²SCAN can be far narrower than a hybrid functional's, and we haven't tested it against measurement.", "With spin–orbit coupling a gap in r²SCAN is usually too narrow, so it needn't be nearer the real one than the gap without."], "values": {"mean_charges_e": {"Li": 0.92, "U": 3.14, "P": 3.89, "O": -1.32}, "charges_of_unlike_sites_e": {"O1": -0.97, "O2": -0.98, "O3": -1.51, "O4": -1.49, "O5": -1.51, "O6": -1.48}, "mean_basin_volumes_Å3": {"Li": 3.3, "U": 15.1, "P": 2.8, "O": 17.4}}, "structure": {"cell": {"a": 5.331, "b": 5.445, "c": 9.39, "alpha": 78.51, "beta": 86.09, "gamma": 83.22}, "sites": [["Li", "2i", 0.002, 0.6242, 0.7443], ["U", "1a", 0, 0, 0], ["U", "1h", 0.5, 0.5, 0.5], ["P", "2i", 0.4852, 0.1133, 0.2371], ["O", "2i", -0.0118, 0.2955, 0.8733], ["O", "2i", 0.1885, 0.6206, 0.5576], ["O", "2i", 0.2581, 0.8087, 0.8319], ["O", "2i", 0.3016, 0.1255, 0.1153], ["O", "2i", 0.3578, 0.3003, 0.3307], ["O", "2i", 0.4766, 0.1528, 0.6725]], "relaxed_in": "r²SCAN", "starting_structure": "a guess, made by putting other elements into another crystal's structure, and relaxing or resizing it with learned potentials"}, "ground_state": {"method": "r²SCAN", "program": "our DFT code", "energy_above_hull_meV_per_atom": 0, "magnetic_order": "none"}, "notes_on_the_results": {"notes": ["The basins leave out 5% of the cell, where the density is under 0.001 electrons per bohr³."]}, "run_times": {"this_property": ["Our DFT code, r²SCAN single point with Bader charges (18 atoms, 160 k-points): 32 s on 16 vCPUs (Intel Xeon)."]}}